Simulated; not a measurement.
{"material": "amorphous Si₅₈Y₃₁Al₁₁ oxide", "family": "silicate, aluminate and oxynitride glasses", "design": {"Al": 11, "Mg": 0, "Sr": 0, "La": 0, "Y": 31, "Sc": 0, "Ta": 0, "Ti": 0, "nitrogen": 0}, "nominal_atomic_percent": {"Si": 20.79, "Y": 11.11, "Al": 3.94, "O": 64.16}, "method": "One small cell of this glass, which a learned potential quenched from the melt. r²SCAN in the DFT code relaxed the atoms without spin, in a cell whose volume the potential had set, and HSE06 was run on the result. A gap lies between a cell's highest filled and lowest empty levels at Γ, so tail and defect states count. The formation energy is from the elements' crystals and O₂ and N₂ molecules, with no correction. The quench is many orders of magnitude faster than any real melt's, and the glass has no hydrogen or pores, so a deposited film may be denser or lighter. This composition may crystallise or unmix when it is really melted.", "check_against_measurements": "None of these values has been checked against measurements.", "atoms_in_the_cell": {"Al": 3, "O": 52, "Si": 17, "Y": 9}, "shows_crystalline_order": false, "formation_energy_ev_per_atom": -3.238, "r2scan_gap_ev": 4.923, "hse06_gap_ev": 6.037, "relaxation": {"converged": true, "steps": 8, "energy_change_ev": -0.089, "largest_force_left_ev_per_angstrom": 0.05}, "structure_from_the_learned_potential": {"cubic_cell_side_angstrom": 10.406, "positions_angstrom": {"Al": [[1.891, 7.954, 1.644], [5.349, 0.539, 3.048], [7.901, 10.373, 7.269]], "O": [[0.212, 3.582, 0.236], [2.749, 6.757, 2.532], [9.715, 9.873, 3.517], [8.126, 4.07, 9.357], [5.727, 7.533, 3.408], [4.99, 0.183, 8.968], [10.0, 5.825, 9.501], [9.8, 7.818, 5.121], [9.257, 6.106, 7.014], [7.19, 1.579, 7.076], [6.553, 9.232, 7.041], [0.627, 2.774, 4.986], [4.681, 7.0, 9.096], [2.87, 1.254, 5.813], [1.894, 4.253, 2.227], [10.179, 5.277, 4.664], [4.049, 5.983, 6.351], [6.241, 2.026, 2.584], [1.419, 6.544, 6.279], [8.309, 3.492, 4.889], [2.12, 9.702, 1.527], [3.688, 2.271, 8.293], [6.819, 4.152, 1.37], [7.933, 10.221, 9.085], [8.006, 8.293, 2.374], [10.177, 3.536, 7.999], [0.185, 7.902, 1.895], [5.98, 4.536, 7.734], [1.266, 9.617, 5.204], [3.639, 1.152, 2.862], [3.731, 9.242, 6.329], [6.22, 7.387, 0.743], [9.234, 10.203, 6.173], [4.214, 4.508, 3.064], [3.678, 5.384, 0.497], [10.043, 8.239, 8.509], [10.223, 1.028, 9.406], [9.444, 9.928, 0.843], [3.107, 1.231, 0.206], [5.466, 2.424, 10.381], [6.352, 5.671, 5.363], [7.651, 6.998, 8.911], [5.561, 0.011, 4.68], [2.311, 7.646, 10.309], [2.512, 5.642, 8.529], [9.826, 3.521, 2.74], [5.792, 9.732, 1.845], [1.74, 10.4, 7.702], [1.272, 1.797, 1.962], [7.985, 1.735, 0.557], [5.001, 3.442, 5.466], [2.389, 4.046, 6.41]], "Si": [[5.293, 4.86, 6.3], [6.675, 2.548, 1.08], [2.393, 10.111, 6.226], [3.192, 5.287, 2.087], [10.06, 9.423, 5.049], [4.335, 1.536, 9.573], [9.439, 8.968, 2.188], [9.746, 4.218, 9.426], [9.216, 6.879, 8.51], [6.389, 8.216, 2.126], [2.547, 5.559, 6.905], [2.558, 0.83, 1.687], [9.851, 3.688, 4.379], [0.658, 3.292, 1.742], [3.285, 6.477, 9.694], [10.277, 6.437, 5.76], [8.861, 0.626, 10.163]], "Y": [[7.969, 3.573, 7.129], [6.137, 8.715, 9.283], [5.096, 0.93, 6.642], [6.354, 5.428, 9.9], [2.832, 3.0, 4.41], [5.44, 8.145, 5.438], [0.949, 9.517, 9.527], [1.547, 2.299, 7.539], [6.387, 4.226, 3.622]]}}, "structure_relaxed_by_dft": {"cubic_cell_side_angstrom": 10.406, "positions_angstrom": {"Al": [[1.858, 7.931, 1.666], [5.335, 0.518, 3.024], [7.932, 10.384, 7.269]], "O": [[0.258, 3.601, 0.182], [2.721, 6.738, 2.556], [9.747, 9.872, 3.511], [8.14, 4.102, 9.347], [5.691, 7.583, 3.395], [4.955, 0.175, 8.94], [10.019, 5.854, 9.476], [9.835, 7.825, 5.109], [9.252, 6.118, 6.996], [7.217, 1.59, 7.066], [6.554, 9.269, 7.035], [0.643, 2.761, 4.845], [4.675, 7.007, 9.087], [2.887, 1.26, 5.87], [1.922, 4.216, 2.215], [10.232, 5.271, 4.667], [4.033, 5.944, 6.382], [6.245, 2.01, 2.61], [1.418, 6.544, 6.332], [8.336, 3.518, 4.846], [2.08, 9.681, 1.583], [3.687, 2.317, 8.361], [6.793, 4.132, 1.373], [7.933, 10.238, 9.091], [7.978, 8.355, 2.391], [10.176, 3.561, 7.983], [0.144, 7.872, 1.859], [5.985, 4.544, 7.748], [1.295, 9.629, 5.202], [3.617, 1.16, 2.846], [3.732, 9.236, 6.347], [6.235, 7.37, 0.746], [9.262, 10.201, 6.171], [4.212, 4.525, 3.102], [3.705, 5.398, 0.517], [10.034, 8.262, 8.477], [10.23, 1.035, 9.395], [9.45, 9.93, 0.83], [3.067, 1.146, 0.187], [5.445, 2.342, 0.031], [6.34, 5.647, 5.366], [7.657, 7.017, 8.893], [5.531, 10.383, 4.654], [2.308, 7.632, 10.328], [2.505, 5.628, 8.558], [9.814, 3.589, 2.669], [5.759, 9.733, 1.786], [1.751, 10.395, 7.728], [1.23, 1.784, 1.917], [7.991, 1.741, 0.571], [5.01, 3.424, 5.501], [2.343, 4.022, 6.439]], "Si": [[5.292, 4.856, 6.318], [6.664, 2.527, 1.103], [2.402, 10.117, 6.255], [3.198, 5.28, 2.1], [10.092, 9.431, 5.04], [4.316, 1.504, 9.595], [9.434, 8.978, 2.184], [9.756, 4.255, 9.403], [9.22, 6.892, 8.487], [6.373, 8.233, 2.107], [2.532, 5.535, 6.936], [2.525, 0.813, 1.689], [9.863, 3.708, 4.313], [0.666, 3.298, 1.704], [3.29, 6.477, 9.709], [10.295, 6.438, 5.764], [8.868, 0.636, 10.166]], "Y": [[7.981, 3.596, 7.104], [6.136, 8.738, 9.285], [5.129, 0.917, 6.65], [6.379, 5.446, 9.901], [2.827, 2.988, 4.441], [5.435, 8.162, 5.418], [0.946, 9.485, 9.535], [1.57, 2.284, 7.65], [6.389, 4.207, 3.641]]}}, "run_times": ["a learned potential's quench at 7 K/ps in LAMMPS, 4 melts to a run, 4 runs (399 atoms): 3,624 to 4,069 s each on 4 vCPUs (AMD EPYC).", "a learned potential's quench of 6 small cells in LAMMPS (81 atoms): 342 s on 4 vCPUs (AMD EPYC).", "r²SCAN relaxation, 6 runs (78 to 81 atoms): 40 to 54 s each on 16 vCPUs (Intel Xeon).", "r²SCAN single point, 6 runs (78 to 81 atoms): 8 to 14 s each on 16 vCPUs (Intel Xeon).", "HSE06 single point, 6 runs (78 to 81 atoms): 18 to 33 s each on 16 vCPUs (Intel Xeon)."]}